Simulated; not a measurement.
{"series": "Adsorption of the compounds MCl4 on Si(100)-(2×1), with one OH and one H on each dimer, and every OH on the same side of the row, beyond DFT", "what_changes": "the central atom M", "about": "These values are gathered from the members' own records, and the series may have further members that aren't given here. A pair of members is compared in the methods that have both. The methods disagree on it if two put it in opposite orders, each by more than any stated margin, and it's otherwise too close to tell if one is within that margin. Signs are counted likewise. A percentage is null where the mean size is within the margin. Agreement between methods doesn't show that they're right.", "quantities": [{"quantity": "adsorption energy, in eV", "methods_and_checks": ["Plane-wave PAW DFT, with one adsorbate in a periodic slab's cell. A learned potential proposed the poses, r²SCAN+rVV10 relaxed the best, and the other functionals took its lowest structure, which they relaxed again on metals and left as it was elsewhere, so another form may be lower in them. Each value is for the lowest structure found in which the adsorbate stays whole, counted from the clean slab and the free adsorbate, and is negative for binding. A member that reacted in every start, or in effect in its lowest structure, is missing. Reactions weren't searched for and no barrier was calculated, so a member with no remark on a lower product may be only metastable too. Members can also differ in their cell, as each one's coverage shows, and unlike surfaces in their slab's thickness and in how fully they're ended. The methods beyond DFT are single points on r²SCAN+rVV10's structures. The RPA takes the whole slab and PBEsol's orbitals, and rSE adds renormalised single excitations. A CCSD(T)-corrected value is RPA+rSE's on the slab, or failing that r²SCAN+rVV10's, plus CCSD(T)'s difference from it on a capped cluster."], "members": [{"member": "SiCl4", "note": "0.8 per nm²; no bond to the surface; counted from a metastable form of the clean slab; in r²SCAN+rVV10 its class is unchecked against measurements; in CCSD(T) its class is unchecked against measurements", "CCSD(T)-corrected": -0.35, "RPA+rSE": -0.37, "RPA": -0.28, "r²SCAN+rVV10": -0.36, "rev-vdW-DF2": -0.34, "RPBE-D3": -0.35, "HSE06-D3": -0.46, "ωB97M-V": -0.42}, {"member": "ZrCl4", "note": "0.8 per nm²; Zr bonded to the surface's O at 2.39 Å; counted from a metastable form of the clean slab; in r²SCAN+rVV10 its class is unchecked against measurements; in CCSD(T) its class is unchecked against measurements", "CCSD(T)-corrected": -1.35, "RPA+rSE": -1.39, "RPA": -1.14, "r²SCAN+rVV10": -1.25, "rev-vdW-DF2": -1.06, "RPBE-D3": -0.88, "HSE06-D3": -1.38, "ωB97M-V": -1.47}, {"member": "HfCl4", "note": "0.8 per nm²; Hf bonded to the surface's O at 2.37 Å; counted from a metastable form of the clean slab; in r²SCAN+rVV10 its class is unchecked against measurements; in CCSD(T) its class is unchecked against measurements", "CCSD(T)-corrected": -1.33, "RPA+rSE": -1.39, "RPA": -1.14, "r²SCAN+rVV10": -1.25, "rev-vdW-DF2": -1.05, "RPBE-D3": -0.87, "HSE06-D3": -1.36, "ωB97M-V": -1.45}], "agreement": {"margin": 0.05, "all methods": {"on_each_member's_sign": {"agree": 3, "disagree": 0}, "on_each_pair's_order": {"agree": 2, "disagree": 0, "too_close_to_tell": 1}}, "RPA+rSE against CCSD(T)-corrected": {"on_each_member's_sign": {"agree": 3, "disagree": 0}, "on_each_pair's_order": {"agree": 2, "disagree": 0, "too_close_to_tell": 1}, "mean_difference": -0.04, "mean_absolute_difference_as_percent_of_the_mean_size": 4.0, "mean_absolute_difference_in_changes_between_members_as_percent_of_their_mean_size": 4.0}, "RPA against CCSD(T)-corrected": {"on_each_member's_sign": {"agree": 3, "disagree": 0}, "on_each_pair's_order": {"agree": 2, "disagree": 0, "too_close_to_tell": 1}, "mean_difference": 0.157, "mean_absolute_difference_as_percent_of_the_mean_size": 15.5, "mean_absolute_difference_in_changes_between_members_as_percent_of_their_mean_size": 14.0}, "r²SCAN+rVV10 against CCSD(T)-corrected": {"on_each_member's_sign": {"agree": 3, "disagree": 0}, "on_each_pair's_order": {"agree": 2, "disagree": 0, "too_close_to_tell": 1}, "mean_difference": 0.0567, "mean_absolute_difference_as_percent_of_the_mean_size": 6.3, "mean_absolute_difference_in_changes_between_members_as_percent_of_their_mean_size": 11.0}, "rev-vdW-DF2 against CCSD(T)-corrected": {"on_each_member's_sign": {"agree": 3, "disagree": 0}, "on_each_pair's_order": {"agree": 2, "disagree": 0, "too_close_to_tell": 1}, "mean_difference": 0.193, "mean_absolute_difference_as_percent_of_the_mean_size": 19.1, "mean_absolute_difference_in_changes_between_members_as_percent_of_their_mean_size": 28.0}, "RPBE-D3 against CCSD(T)-corrected": {"on_each_member's_sign": {"agree": 3, "disagree": 0}, "on_each_pair's_order": {"agree": 2, "disagree": 0, "too_close_to_tell": 1}, "mean_difference": 0.31, "mean_absolute_difference_as_percent_of_the_mean_size": 30.7, "mean_absolute_difference_in_changes_between_members_as_percent_of_their_mean_size": 47.0}, "HSE06-D3 against CCSD(T)-corrected": {"on_each_member's_sign": {"agree": 3, "disagree": 0}, "on_each_pair's_order": {"agree": 2, "disagree": 0, "too_close_to_tell": 1}, "mean_difference": -0.0567, "mean_absolute_difference_as_percent_of_the_mean_size": 5.6, "mean_absolute_difference_in_changes_between_members_as_percent_of_their_mean_size": 8.0}, "ωB97M-V against CCSD(T)-corrected": {"on_each_member's_sign": {"agree": 3, "disagree": 0}, "on_each_pair's_order": {"agree": 2, "disagree": 0, "too_close_to_tell": 1}, "mean_difference": -0.103, "mean_absolute_difference_as_percent_of_the_mean_size": 10.2, "mean_absolute_difference_in_changes_between_members_as_percent_of_their_mean_size": 5.0}}}]}